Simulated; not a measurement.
{"formula": "ZrVAt6", "space_group": "P-31m", "property": "a calculation that gave no result", "of": {"calculation": "magnetocrystalline anisotropy", "settings": {"functional": "r2SCAN", "self-consistent": false}}, "method": {"name": "magnetocrystalline anisotropy, for the crystal as relaxed in r²SCAN+rVV10", "program": "dft"}, "notes": ["The remaining notes are on the crystal's structure and ground state.", "Nearly all the compounds of At from which the hull is built are copies of like elements' compounds, so a missing competing phase is likelier than usual.", "Spin–orbit coupling, left out unless a result names it, is strong in At. In our r²SCAN tests it raised four astatides' formation energies by 0.2 eV per At atom, lowered KAtF₄'s by as much, and narrowed the astatides' gaps by up to 0.9 eV.", "The ground state's band edges weren't searched for again with spin–orbit coupling, so its gap with that may be too wide. The ground state's two gaps alone don't show whether spin–orbit coupling has inverted the bands.", "Without a U, the gap in r²SCAN+rVV10 of a compound with moments on an open d shell can be several times too narrow.", "With spin–orbit coupling a gap in r²SCAN+rVV10 is usually too narrow, unless the bands are inverted, so it needn't be nearer the real one than the gap without.", "r²SCAN+rVV10 can choose the wrong magnetic order, or give one to a crystal that really has none."], "structure": {"cell": {"a": 7.364, "c": 6.828}, "sites": [["Zr", "1a", 0, 0, 0], ["V", "1b", 0, 0, 0.5], ["At", "6k", 0.325, 0, 0.2548]], "relaxed_in": "r²SCAN+rVV10", "starting_structure": "a guess, made by putting other elements into another crystal's structure, with its cell estimated from like compounds, by learned potentials and a fit to DFT's volumes"}, "ground_state": {"method": "r²SCAN+rVV10", "program": "dft", "energy_above_hull_meV_per_atom": 0, "magnetic_order": "antiferromagnetic"}, "notes_on_the_results": {"notes": ["The anisotropy is not settled, since spin–orbit coupling cants the spins or mixes the levels too strongly for second variation to hold. Second variation gives K = −0.188 MJ/m³, which isn't given as a value. Spin–orbit coupling is added to the collinear state by second variation. In r²SCAN the spin moments within atomic spheres are V ±2.57 μB. Without spin–orbit coupling, and on a rough k-mesh, the gap is about 1.2 eV. The finest k-mesh has 144 points, with 337 empty bands and a smearing of 0.05 eV."]}, "run_times": {"this_calculation": ["r²SCAN single point with force-theorem magnetic anisotropy (16 atoms, 18 k-points, spin-polarised): 6.0 min on 4 vCPUs (Intel Xeon).", "r²SCAN single point with force-theorem magnetic anisotropy (16 atoms, 18 k-points, 144-point k-mesh for the non-self-consistent bands, spin-polarised): 7.1 min on 16 vCPUs (Intel Xeon).", "pymatgen, Ewald sums of magnetic dipoles: 1 s on 4 vCPUs (AMD EPYC).", "Together these used 2.3 vCPU-hours."]}}